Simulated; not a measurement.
{"formula": "Zr2Pd3", "space_group": "I4/mmm", "property": "orbital make-up of the electronic states", "method": {"name": "r²SCAN, with Löwdin's projections of the states", "program": "our DFT code", "known_error": "In our tests on 61 crystals, our DFT code and VASP agreed within 0.05 eV on a centre and 1 point on a share nine times in ten, but another choice of orbitals often changes a share by 10 to 60% of itself, and typically moves a centre by 0.1 eV, or by 0.3 for an early metal's d and 0.7 for a metal's p."}, "notes": ["Our DFT code projects the states on free atoms' orbitals, made orthogonal by Löwdin's method, and our own script averages over energy, so counts and shares are approximate.", "A shell's centre is the mean energy of the middle 80% of its filled states, over all its element's atoms, and its marks are the means around their 10% and 90% points. Its count includes its share of the bonds, so a formally empty shell has one too.", "Energies are from the Fermi level, and states are counted down to −12 eV, or −17 for Zr 4d. A shell may have gaps between its marks, so its centre is a mean and needn't be a level. Weight in a distant band can pull a mark far out, and the centre too.", "Densities of states are of both spins, and are converged to about 5%, except beside narrow peaks and in dips. Those at the Fermi level are averaged over about 0.1 eV, so beside a steep edge they take in its tail.", "The rest of the states lies in shells that aren't named, such as most elements' outer s, or in no orbital, as between the atoms. Most metals' empty p shells aren't projected on, so their neighbours' counts and shares take in part of that weight."], "structure": {"cell": {"a": 3.461, "c": 14.864}, "sites": [["Zr", "4e", 0, 0, 0.3896], ["Pd", "2a", 0, 0, 0], ["Pd", "4e", 0, 0, 0.1974]], "relaxed_in": "r²SCAN", "starting_structure": "a guess, made by putting other elements into another crystal's structure, and relaxing or resizing it with learned potentials"}, "values": {"filled_shells": {"Zr 4d": {"electrons_per_atom": 2.9, "centre_eV": -2.69, "lower_mark_eV": -5.0, "upper_mark_eV": -0.4}, "Pd 4d": {"electrons_per_atom": 9.2, "centre_eV": -3.66, "lower_mark_eV": -4.9, "upper_mark_eV": -2.2}}, "states_at_the_fermi_level_per_eV_per_atom": 0.59, "mean_states_per_eV_per_atom_in_ranges_from_the_fermi_level": {"−1.5 to 0 eV": 0.53, "−0.3 to 0 eV": 0.5, "0 to 0.3 eV": 0.7, "0 to 1.5 eV": 0.8}, "shares_at_the_fermi_level_percent": {"Zr 4d": 59, "Pd 4d": 18, "the rest": 23}, "states_at_the_fermi_level_per_eV_per_atom_of_its_element": {"Zr 4d": 0.87, "Pd 4d": 0.18}}, "ground_state": {"method": "r²SCAN", "program": "our DFT code", "energy_above_hull_meV_per_atom": 25, "magnetic_order": "none"}, "notes_on_the_results": {"notes": ["Within 1.5 eV of the Fermi level the density of states, per eV and atom and averaged over about 0.1 eV, is highest (1.03) at +0.45 eV. Within 1.5 eV of the Fermi level it is lowest (0.45) at −1.30 eV."]}, "run_times": {"this_property": ["Our DFT code, r²SCAN single point with density of states (5 atoms, 11×11×11 k-mesh, 19×19×19 k-mesh for the density of states): 14 s on 16 vCPUs (AMD EPYC)."]}}